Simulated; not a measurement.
{"formula": "Ba2GdCu5S6", "space_group": "C2/m", "property": "effective masses", "method": {"name": "r²SCAN without spin–orbit coupling or phonons, as the bare bands' conductivity masses, averaged over each edge's carriers at 300 K", "program": "The DFT code and BoltzTraP2 26.3.1", "known_error": "We have no test on magnets, whose masses depend strongly on the functional."}, "notes": ["A carrier's mass is the harmonic mean over directions.", "The distance to the next band is the least at one k-point, among the states within 0.1 eV of the edge.", "Spin–orbit coupling on its heavy atoms can change the masses markedly.", "The moments are held in their order, which a real crystal may have lost at 300 K. Another order, even of nearly the same energy, can halve or double a heavy mass.", "The remaining notes are on the crystal's structure and ground state.", "The gap in r²SCAN is typically 20 to 30% too narrow, by our tests.", "r²SCAN can choose the wrong magnetic order, or give one to a crystal that really has none."], "values": {"electron_mass_mₑ": 0.81, "electron_masses_by_direction_mₑ": {"along b": 0.41, "along a": 0.84, "normal to the ab plane": 15}, "electron_density_of_states_mass_mₑ": 1.5, "effective_density_of_conduction_states_at_300_K_per_cm3": 4.7e+19, "distance_to_the_next_conduction_band_of_its_spin_eV": 0.26, "hole_mass_mₑ": 1.1, "hole_masses_by_direction_mₑ": {"along b": 0.52, "at 11° from the normal to the ab plane": 1.8, "at 11° from a": 3.6}, "hole_density_of_states_mass_mₑ": 1.3, "effective_density_of_valence_states_at_300_K_per_cm3": 3.9e+19, "distance_to_the_next_valence_band_of_its_spin_eV": 0.07}, "structure": {"cell": {"a": 13.79, "b": 4.035, "c": 10.208, "beta": 91.79}, "sites": [["Ba", "4i", 0.2604, 0, 0.7701], ["Gd", "2a", 0, 0, 0], ["Cu", "2d", 0, 0.5, 0.5], ["Cu", "4i", 0.1135, 0, 0.4725], ["Cu", "4i", 0.4691, 0, 0.2489], ["S", "4i", 0.0626, 0, 0.2576], ["S", "4i", 0.3498, 0, 0.4272], ["S", "4i", 0.3694, 0, 0.0601]], "relaxed_in": "r²SCAN", "starting_structure": "a guess, made by putting other elements into another crystal's structure, and relaxing or resizing it with learned potentials"}, "ground_state": {"method": "r²SCAN", "program": "dft", "energy_above_hull_meV_per_atom": 3, "magnetic_order": "antiferromagnetic"}, "notes_on_the_results": {"notes": ["The magnetic cell is twice as large as the crystal's primitive cell. That folds the bands, so the next band can be the same one, brought from another wavevector."]}, "run_times": {"this_property": ["r²SCAN single point with band energies, 8 runs (28 atoms, 90 k-points, spin-polarised): from 1.7 min (bands at 51 k-points) to 5.0 min (bands at 160 k-points) on 16 vCPUs, summing to 22 min.", "BoltzTraP2, band interpolation and Boltzmann transport (28 atoms, 16 bands, 567 irreducible k-points): 7 s on 4 vCPUs (AMD EPYC).", "Together these used 5.9 vCPU-hours."]}}